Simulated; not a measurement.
{"film": "amorphous In–Zn oxide (In:Zn = 1:5)", "defect": "two H in an oxygen vacancy", "series": "Pairs of H in oxygen vacancies in amorphous In–Zn oxide (In:Zn = 1:5), from site to site", "method": "Plane-wave PAW DFT in our DFT code, at the one k-point (¼, ¼, ¼) and at the film's own fixed lattice. r²SCAN found the structures, with the middle of a smooth cutoff at 330 eV in the searches and then at 540 eV. HSE06, DD-PBE0 and HISS are single points at those structures, at 510 eV. DD-PBE0 has 1/ε∞ = 0.253 of exact exchange, by the film's calculated ε∞, and HISS is a double range-separated hybrid. An even number of electrons was relaxed without spin, and then tested for a lower magnetic state in r²SCAN, but in the hybrids only at saddles with a narrow gap. \"HSE06, relaxed\" is no single point, but has each structure converged again in HSE06. At each charge DFT relaxed starting structures about the site, and for a full shell that stayed there a learned potential proposed more. The lowest form at the site was taken, which needn't be the lowest in the cell. Where hops were searched, it then settled, step by step, into any lower minimum that it reaches with its electrons kept, either over less than 0.2 eV or, if that minimum is no hop away, by a way no higher than its lowest hop. Values are for the settled form unless they say otherwise. At charge 0 only forms with both H on metals were searched, and others may lie lower. At +2, which was searched less widely, the pair is H₂, or one H on metal with a hydroxyl near it. A hop moves an O or H by over 1.5 Å to another site, or changes what an H is bonded to. It keeps any trapped electrons at every minimum and saddle on its way, and in r²SCAN has a barrier back of at least 0.15 eV. Its barrier is r²SCAN's highest saddle over the start, with no zero-point energy or correction for images. Where it has several, those within 0.1 eV of that one were tested too, and some lower ones, as where its prefactor is large. Its rate adds the waiting time over any of them that lengthens the wait by a quarter or more in some method. An untested one may still be the slowest. A rate is along that one way, and counts no time in any minimum but the start. A hop's end may fall further. A single hop may be undone, so these aren't the activation energies of diffusion. Climbing-image nudged elastic bands (NEBs) ran towards the likeliest neighbouring minima. A saddle was sought at each hump, and any that converged was relaxed down both sides, until saddles, or NEBs with no hump, joined the two ends, or a few rounds had run. The lowest hops found are given, with each sort of end in turn. Rates are from harmonic transition-state theory with quantum modes and no thermal expansion, times Skodje and Truhlar's tunnelling factor for a parabolic barrier. A prefactor is one saddle's rate divided by exp(−barrier/kT), so it includes the zero-point energy, which the barrier leaves out. Every method's rate has r²SCAN's prefactor, in which any other mode within 15 cm⁻¹ of zero counts as 15. The modes are the whole cell's, at the lower cutoff. Structures and charges are r²SCAN's. In, Ga and Zn count as bonded to O within 2.65, 2.35 and 2.5 Å, and to H within 2.45, 2.2 and 2.25. A bond to O is broken or made if it passes that by 0.15 Å on both sides. Coordinates are in Å from the O, the vacant site, the H or the middle of two H.", "film's_making": "The film is modelled by 6 cubic, periodic and stoichiometric cells of 150 atoms, with no surface and no hydrogen of their own. A learned potential cooled each from a melt, at 30 K/ps from 1,900 to 700 K, at no pressure. Most compositions were cooled more slowly, but those like this one then tend to crystallise. 2 more of this film's cells were dropped for beginning to crystallise. r²SCAN relaxed the cells to zero pressure, though a cube keeps a shear stress of about 1 GPa, and aged them: it put a vacancy (neutral, and +2) or a proton at each O, or a hydride beside each metal atom, relaxed, undid that and relaxed again, and kept any form that was over 0.04 eV lower with no O–O or metal–metal bond. A wider search can still find lower ones. A sputtered or ALD film isn't made so, and its structure may differ.", "known_errors": "At 34 sites r²SCAN's search was repeated with twice the effort and another seed. Of their 50 lowest barriers, 37 stayed within 0.05 eV. The rest moved by a median of 24%, and three several-fold, mostly as the defect began in another form. At the full cutoff and with opposite finite differences, 12 hops' r²SCAN prefactors moved by 0.08 of a decade (root mean square; 20%), but the harmonic approximation itself wasn't tested. Converged again in cells eight times as large, in r²SCAN at the lower cutoff, 61 barriers moved by 0.10 eV (root mean square; 12% of their mean), and most where the defect rearranges the film widely. Nine more had saddles whose filled level lay over r²SCAN's conduction edge or within 0.3 eV of it, and at least four of those ionised. Even with their electrons kept at the defect, the nine fell by 25% on average (17% in HSE06 at those structures), and two by over 75%. At the same structures, 31 r²SCAN barriers differed in VASP by 0.05 eV (root mean square; 6%). Against the RPA at the same structures, 36 barriers of defects with H were on average 12% lower in r²SCAN, and 7 to 8% in HSE06 and DD-PBE0, while HISS's scattered by 12%. For 24 of bare vacancies, the root mean square difference was 5% in HSE06 and DD-PBE0, 10% in r²SCAN and 14% in HISS.", "lab_check": "We found no measured barrier or rate that is known to be this defect's, so these values are unchecked. Models of films' anneals and transistors' drift that were built on like calculations have missed their tests against measurements.", "cell": {"atoms": "In12 Zn60 O78", "side_Å": 12.18, "film's_density_g/cm³": 5.92}, "site": "cell 5, site 147 (In2Zn2), an O that was chosen at random, apart from its cell's others", "charges": [{"charge": "0", "start": {"vacant_O_site_in_the_perfect_film": {"its_metals_(and_how_many_O_each_has)": "Zn at 2.00 Å (4 O), Zn at 2.11 Å (4 O), In at 2.15 Å (6 O), In at 2.21 Å (5 O)", "Bader_charge_e": -1.29, "electron's_potential_energy_over_the_mean_at_O_eV": 0.19}, "hydrogen_is": "two H on metals", "hydrogen": [{"nearest_O_Å": 2.432, "its_metals": "Zn at 1.60 Å (2 O), In at 1.92 Å (4 O)", "other_H_Å": 2.724, "Bader_charge_e": -0.41}, {"nearest_O_Å": 2.726, "its_metals": "Zn at 1.68 Å (3 O), In at 2.19 Å (4 O)", "other_H_Å": 2.724, "Bader_charge_e": -0.5}]}, "search": "61 relaxations at neighbouring places, 22 NEBs and 23 saddles", "ionising": "It can give electrons to the conduction band, as it becomes H₂. In r²SCAN the lowest such way found has its top 1.47 eV over the start. That is only an upper bound, and has no rate, since the band lies well over its true edge at this k-point.", "hops": [{"hop": "from two H on metals to one H on metal and a hydroxyl", "saddles_on_the_way": 1, "H_moves_Å": [1.28, 0.3], "film's_change": {"furthest_move": "O by 0.46 Å", "bonds_broken": "1 In–O"}, "saddle": {"its_unstable_mode_moves_most": "H", "hydrogen": [{"nearest_O_Å": 1.386, "next_O_Å": 2.69, "between_those_O_Å": 3.33, "nearest_O's_metals": "Zn at 2.02 Å (4 O), Zn at 2.04 Å (4 O), In at 2.14 Å (5 O)", "its_metals": "Zn at 1.77 Å (2 O), In at 2.22 Å (4 O)", "other_H_Å": 2.653, "Bader_charge_e": 0.02}, {"nearest_O_Å": 2.726, "its_metals": "Zn at 1.67 Å (3 O), In at 2.34 Å (5 O), In at 2.34 Å (4 O)", "other_H_Å": 2.653, "Bader_charge_e": -0.5}], "atoms_within_3.5_Å_of_the_moving_H_xyz": "H 0.00 0.00 0.00; O -0.17 1.26 -0.55; Zn 1.42 -0.49 0.95; In -0.14 -2.17 -0.45; Zn 0.19 1.99 1.31; In 1.41 0.83 -1.93; H -2.07 -1.11 -1.23; O 1.33 -1.40 -1.87; O 2.64 0.52 -0.21; O -0.78 1.04 2.61; Zn -2.04 1.83 -1.04; O -1.54 -2.18 1.21; Zn -1.32 -0.80 2.58; O 1.74 -1.29 2.62", "imaginary_wavenumber_cm⁻¹": 1249}, "end": {"hydrogen_is": "one H on metal and a hydroxyl", "hydrogen": [{"nearest_O_Å": 0.982, "next_O_Å": 2.93, "between_those_O_Å": 3.2, "nearest_O's_metals": "Zn at 2.09 Å (4 O), Zn at 2.13 Å (4 O), In at 2.22 Å (5 O)", "other_H_Å": 2.369, "Bader_charge_e": 0.53}, {"nearest_O_Å": 2.75, "its_metals": "Zn at 1.66 Å (3 O), In at 2.21 Å (5 O)", "other_H_Å": 2.369, "Bader_charge_e": -0.5}], "trapped_electrons": {"of_the_highest_filled_level": "Zn with 2 O has 17% (and gains 0.50 e), In with 4 O has 11% (and gains 0.45 e)", "closest_of_those_metals": "Zn–In at 2.62 Å, against 3.82 in the perfect film"}}, "end_over_the_start_eV": {"r²SCAN": 0.27, "HSE06": 0.24, "DD-PBE0": 0.27, "HISS": 0.49, "HSE06, relaxed": 0.23}, "barrier_eV": {"r²SCAN": 0.81, "HSE06": 0.86, "DD-PBE0": 0.87, "HISS": 1.11, "HSE06, relaxed": 0.86}, "barrier's_range_across_methods": {"eV": 0.3, "percent_of_their_mean": 34}, "zero-point_change_eV": -0.1, "rates": {"100 °C": {"prefactor_THz": 560.0, "log10_of_the_rate_per_second": {"HSE06": 3.2, "DD-PBE0": 2.9, "HISS": -0.3, "HSE06, relaxed": 3.2}, "range_in_decades": 3.4, "H's_rate_over_D's": 4.1}, "250 °C": {"prefactor_THz": 160.0, "log10_of_the_rate_per_second": {"HSE06": 6.0, "DD-PBE0": 5.8, "HISS": 3.5, "HSE06, relaxed": 5.9}, "range_in_decades": 2.4, "H's_rate_over_D's": 2.3}, "400 °C": {"prefactor_THz": 100.0, "log10_of_the_rate_per_second": {"HSE06": 7.6, "DD-PBE0": 7.5, "HISS": 5.7, "HSE06, relaxed": 7.6}, "range_in_decades": 1.9, "H's_rate_over_D's": 1.9}}, "notes": ["At the saddle, in r²SCAN, the highest filled level lies over the conduction edge or within 0.3 eV of it, so in a larger cell the band may take its electrons.", "At the end, in r²SCAN, the highest filled level lies over the conduction edge or within 0.3 eV of it, so in a larger cell the band may take its electrons."]}, {"hop": "H moves among the metals", "saddles_on_the_way": 1, "H_moves_Å": [2.85, 1.68], "film's_change": {"furthest_move": "Zn by 1.13 Å", "move_over_0.5_Å": "2 Zn, 1 In and 1 O", "bonds_broken": "1 In–O and 2 Zn–O", "bonds_made": "3 Zn–O"}, "saddle": {"its_unstable_mode_moves_most": "H", "hydrogen": [{"nearest_O_Å": 2.415, "its_metals": "Zn at 1.93 Å (3 O), In at 1.94 Å (4 O), In at 2.32 Å (5 O)", "other_H_Å": 2.138, "Bader_charge_e": -0.47}, {"nearest_O_Å": 2.553, "its_metals": "In at 1.92 Å (5 O), Zn at 1.93 Å (3 O), Zn at 1.98 Å (4 O)", "other_H_Å": 2.138, "Bader_charge_e": -0.48}], "atoms_within_3.5_Å_of_the_moving_H_xyz": "H 0.00 0.00 0.00; In -0.67 -1.16 1.39; Zn 0.44 -0.34 -1.85; Zn 0.48 1.91 -0.17; H 1.95 -0.56 -0.68; O -2.34 0.06 1.02; O 0.30 1.59 -2.08; O -1.61 -0.61 -2.07; Zn -2.67 0.45 -0.82; O 1.32 -1.69 1.97; O -0.16 2.43 1.66; O 2.43 1.76 0.38; O -1.10 -2.97 0.20; In 2.63 -2.06 0.35; Zn -1.89 -2.45 -1.63", "imaginary_wavenumber_cm⁻¹": 111}, "end": {"hydrogen_is": "two H on metals", "hydrogen": [{"nearest_O_Å": 2.582, "its_metals": "Zn at 1.71 Å (3 O), In at 2.02 Å (4 O)", "other_H_Å": 2.267, "Bader_charge_e": -0.49}, {"nearest_O_Å": 2.505, "its_metals": "Zn at 1.68 Å (4 O), In at 1.83 Å (4 O)", "other_H_Å": 2.267, "Bader_charge_e": -0.45}]}, "end_over_the_start_eV": {"r²SCAN": 0.62, "HSE06": 0.62, "DD-PBE0": 0.63, "HISS": 0.69, "HSE06, relaxed": 0.63}, "barrier_eV": {"r²SCAN": 0.81, "HSE06": 0.83, "DD-PBE0": 0.84, "HISS": 1.0, "HSE06, relaxed": 0.83}, "barrier's_range_across_methods": {"eV": 0.19, "percent_of_their_mean": 22}, "zero-point_change_eV": -0.09, "rates": {"100 °C": {"prefactor_THz": 120.0, "log10_of_the_rate_per_second": {"r²SCAN": 3.1, "HSE06": 2.9, "DD-PBE0": 2.7, "HISS": 0.5, "HSE06, relaxed": 2.9}, "range_in_decades": 2.6, "H's_rate_over_D's": 1.5}, "250 °C": {"prefactor_THz": 71.0, "log10_of_the_rate_per_second": {"r²SCAN": 6.0, "HSE06": 5.9, "DD-PBE0": 5.8, "HISS": 4.2, "HSE06, relaxed": 5.9}, "range_in_decades": 1.8, "H's_rate_over_D's": 1.3}, "400 °C": {"prefactor_THz": 56.0, "log10_of_the_rate_per_second": {"r²SCAN": 7.7, "HSE06": 7.6, "DD-PBE0": 7.5, "HISS": 6.2, "HSE06, relaxed": 7.5}, "range_in_decades": 1.4, "H's_rate_over_D's": 1.2}}}, {"hop": "from two H on metals to H₂", "saddles_on_the_way": 1, "H_moves_Å": [3.28, 1.98], "film's_change": {"furthest_move": "In by 1.26 Å", "move_over_0.5_Å": "1 In, 4 Zn and 2 O", "bonds_broken": "2 In–O and 2 Zn–O", "bonds_made": "6 Zn–O"}, "saddle": {"its_unstable_mode_moves_most": "H", "hydrogen": [{"nearest_O_Å": 2.442, "its_metals": "In at 1.90 Å (5 O)", "other_H_Å": 1.102, "Bader_charge_e": -0.32}, {"nearest_O_Å": 2.664, "its_metals": "Zn at 1.95 Å (3 O), In at 1.99 Å (3 O)", "other_H_Å": 1.102, "Bader_charge_e": -0.21}], "atoms_within_3.5_Å_of_the_moving_H_xyz": "H 0.00 0.00 0.00; H 0.97 0.34 -0.40; Zn -0.95 0.12 -1.70; In -1.42 -0.58 1.27; In 1.66 -1.75 1.06; Zn -0.62 2.56 0.39; O -0.93 2.05 -1.43; O 0.52 -0.79 -2.55; O 0.30 -1.12 2.47; O 1.27 2.33 1.05; In 2.58 1.35 -0.32; O 0.78 -3.06 -0.34; O 3.03 -0.96 -0.22; O -2.92 -0.14 -1.55; Zn 2.54 -0.86 -2.25", "imaginary_wavenumber_cm⁻¹": 841}, "end": {"hydrogen_is": "H₂", "hydrogen": [{"nearest_O_Å": 1.851, "its_metals": "In at 2.35 Å (5 O)", "other_H_Å": 0.752, "Bader_charge_e": 0.05}, {"nearest_O_Å": 2.099, "its_metals": "In at 2.16 Å (5 O)", "other_H_Å": 0.752, "Bader_charge_e": -0.09}], "trapped_electrons": {"of_the_highest_filled_level": "In with 3 O has 27% (and gains 0.97 e), In with 4 O has 4% (and gains 0.15 e)", "closest_of_those_metals": "In–In at 2.98 Å, against 3.24 in the perfect film"}}, "end_over_the_start_eV": {"r²SCAN": 0.81, "HSE06": 0.82, "DD-PBE0": 0.83, "HISS": 1.09, "HSE06, relaxed": 0.82}, "barrier_eV": {"r²SCAN": 1.51, "HSE06": 1.51, "DD-PBE0": 1.54, "HISS": 1.73, "HSE06, relaxed": 1.52}, "barrier's_range_across_methods": {"eV": 0.22, "percent_of_their_mean": 14}, "zero-point_change_eV": -0.09, "rates": {"100 °C": {"prefactor_THz": 290.0, "log10_of_the_rate_per_second": {"HSE06": -6.0, "DD-PBE0": -6.3, "HISS": -8.9, "HSE06, relaxed": -6.1}, "range_in_decades": 2.9, "H's_rate_over_D's": 2.6}, "250 °C": {"prefactor_THz": 140.0, "log10_of_the_rate_per_second": {"HSE06": -0.5, "DD-PBE0": -0.7, "HISS": -2.5, "HSE06, relaxed": -0.5}, "range_in_decades": 2.0, "H's_rate_over_D's": 1.9}, "400 °C": {"prefactor_THz": 99.0, "log10_of_the_rate_per_second": {"HSE06": 2.7, "DD-PBE0": 2.5, "HISS": 1.1, "HSE06, relaxed": 2.6}, "range_in_decades": 1.6, "H's_rate_over_D's": 1.7}}, "notes": ["At the saddle, in r²SCAN, the highest filled level lies over the conduction edge or within 0.3 eV of it, so in a larger cell the band may take its electrons."]}]}], "note_on_the_runs": "A run of rough relaxations has up to four, with the time of all and the steps of the longest.", "run_times": ["rough r²SCAN relaxations of a search, in our DFT code, 16 runs (151 atoms): 173 to 446 s each on 8 vCPUs (AMD EPYC).", "rough r²SCAN bands, with their saddles and descents, in our DFT code, 22 runs (151 atoms): 109 to 2,584 s each on 8 vCPUs (AMD EPYC, Intel Xeon).", "r²SCAN saddle search and single point, in our DFT code, 4 runs (151 atoms): 166 to 510 s each on 8 vCPUs (AMD EPYC, Intel Xeon).", "single points in HSE06, DD-PBE0, HISS, with the search for lower states, in our DFT code (151 atoms): 2,698 s on 16 vCPUs (Intel Xeon).", "HSE06 saddle search and single point, in our DFT code, 2 runs (151 atoms): 373 to 1,666 s each on 16 vCPUs (AMD EPYC, Intel Xeon).", "r²SCAN relaxation and single point, in our DFT code, 3 runs (151 atoms): 134 to 420 s each on 8 vCPUs (AMD EPYC, Intel Xeon).", "single points in HSE06, DD-PBE0, HISS, with the search for lower states, in our DFT code, 5 runs (151 atoms): 36 to 87 s each on one H100.", "HSE06 relaxation and single point, in our DFT code, 3 runs (151 atoms): 21 to 25 s each on one H100.", "the whole cell's rough r²SCAN force constants, by finite differences, in our DFT code, 4 runs (151 atoms): 145 to 186 s each on one H100.", "HSE06 saddle search and single point, in our DFT code (151 atoms): 26 s on one H100."]}